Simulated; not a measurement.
{"series": "Ordered monolayers: R = dodecyl; Si(110), with one H on each top Si atom; 4.79 molecules per nm²", "what_changes": "the head", "about": "These values are gathered from the members' own records, and the series may have further members that aren't given here. A pair of members is compared in the methods that have both. The methods disagree on it if two put it in opposite orders, each by more than any stated margin, and it's otherwise too close to tell if one is within that margin. Signs are counted likewise. A percentage is null where the mean size is within the margin. Agreement between methods doesn't show that they're right.", "quantities": [{"quantity": "the energy of the equation, per molecule, in eV", "methods_and_checks": ["Plane-wave PAW DFT in VASP 6.6.1, at 0 K with no vibrations. rev-vdW-DF2 relaxed the structures, and r²SCAN+rVV10, optB88-vdW and BEEF-vdW are single points on those. These calculations missed our marks against measured monolayers, as their changes of work function are off by 69 to 87%, mostly too negative, and their energies are unchecked. A second, harder search of 55 random layers found a packing over 0.1 eV lower for 3 of them, by up to 0.3 eV (16%). It moved their changes of work function, which depend strongly on the packing, by about 0.14 eV (12%) on average, and by up to 1.6 eV."], "members": [{"member": "Si–H* + R–CH=CH₂ → Si–CH₂CH₂R*", "rev-vdW-DF2": -2.27, "r²SCAN+rVV10": -2.36, "optB88-vdW": -2.7, "BEEF-vdW": -1.78}, {"member": "Si–H* + R–C≡CH → Si–CH=CHR*", "rev-vdW-DF2": -2.92, "r²SCAN+rVV10": -3.02, "optB88-vdW": -3.34, "BEEF-vdW": -2.49}], "agreement": {"margin": 0.1, "all methods": {"on_each_member's_sign": {"agree": 2, "disagree": 0}, "on_each_pair's_order": {"agree": 1, "disagree": 0}}, "r²SCAN+rVV10 against rev-vdW-DF2": {"on_each_member's_sign": {"agree": 2, "disagree": 0}, "on_each_pair's_order": {"agree": 1, "disagree": 0}, "mean_difference": -0.095, "mean_absolute_difference_as_percent_of_the_mean_size": 3.7, "mean_absolute_difference_in_changes_between_members_as_percent_of_their_mean_size": 1.5}, "optB88-vdW against rev-vdW-DF2": {"on_each_member's_sign": {"agree": 2, "disagree": 0}, "on_each_pair's_order": {"agree": 1, "disagree": 0}, "mean_difference": -0.425, "mean_absolute_difference_as_percent_of_the_mean_size": 16.4, "mean_absolute_difference_in_changes_between_members_as_percent_of_their_mean_size": 1.5}, "BEEF-vdW against rev-vdW-DF2": {"on_each_member's_sign": {"agree": 2, "disagree": 0}, "on_each_pair's_order": {"agree": 1, "disagree": 0}, "mean_difference": 0.46, "mean_absolute_difference_as_percent_of_the_mean_size": 17.7, "mean_absolute_difference_in_changes_between_members_as_percent_of_their_mean_size": 9.2}}}, {"quantity": "the change of work function, in eV", "methods_and_checks": ["Plane-wave PAW DFT in VASP 6.6.1, at 0 K with no vibrations. rev-vdW-DF2 relaxed the structures, and r²SCAN+rVV10, optB88-vdW and BEEF-vdW are single points on those. These calculations missed our marks against measured monolayers, as their changes of work function are off by 69 to 87%, mostly too negative, and their energies are unchecked. A second, harder search of 55 random layers found a packing over 0.1 eV lower for 3 of them, by up to 0.3 eV (16%). It moved their changes of work function, which depend strongly on the packing, by about 0.14 eV (12%) on average, and by up to 1.6 eV."], "members": [{"member": "Si–H* + R–CH=CH₂ → Si–CH₂CH₂R*", "rev-vdW-DF2": -0.72, "r²SCAN+rVV10": -0.73, "optB88-vdW": -0.72, "BEEF-vdW": -0.71}, {"member": "Si–H* + R–C≡CH → Si–CH=CHR*", "rev-vdW-DF2": -1.05, "r²SCAN+rVV10": -1.09, "optB88-vdW": -1.04, "BEEF-vdW": -1.04}], "agreement": {"margin": 0.3, "all methods": {"on_each_member's_sign": {"agree": 2, "disagree": 0}, "on_each_pair's_order": {"agree": 1, "disagree": 0}}, "r²SCAN+rVV10 against rev-vdW-DF2": {"on_each_member's_sign": {"agree": 2, "disagree": 0}, "on_each_pair's_order": {"agree": 1, "disagree": 0}, "mean_difference": -0.025, "mean_absolute_difference_as_percent_of_the_mean_size": 2.8, "mean_absolute_difference_in_changes_between_members_as_percent_of_their_mean_size": 9.1}, "optB88-vdW against rev-vdW-DF2": {"on_each_member's_sign": {"agree": 2, "disagree": 0}, "on_each_pair's_order": {"agree": 1, "disagree": 0}, "mean_difference": 0.005, "mean_absolute_difference_as_percent_of_the_mean_size": 0.6, "mean_absolute_difference_in_changes_between_members_as_percent_of_their_mean_size": 3.0}, "BEEF-vdW against rev-vdW-DF2": {"on_each_member's_sign": {"agree": 2, "disagree": 0}, "on_each_pair's_order": {"agree": 1, "disagree": 0}, "mean_difference": 0.01, "mean_absolute_difference_as_percent_of_the_mean_size": 1.1, "mean_absolute_difference_in_changes_between_members_as_percent_of_their_mean_size": 0.0}}}]}